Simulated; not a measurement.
{"material": "P4/mmm PdHg(101) on I4₁/a SrZnF₄(101)", "family": "metals on semiconductors and insulators", "design": {"substrate": "SrZnF4", "film": "PdHg", "fit": 1}, "method": "One abrupt interface between two stoichiometric slabs in vacuum, at 0 K, with the film strained to the substrate. Indices are on the axes of each space group's standard setting. Each crystal was relaxed beforehand in r²SCAN+rVV10 in VASP. The learned potential PET-MAD ranked its faces and endings, and with D3 chose the arrangement, and but for magnetic metals and some other magnets set the film's thinning and inner displacements and each slab's far face, which DFT holds as they are. r²SCAN+rVV10 in our DFT code (PAW, 480 eV, dipole correction) relaxed up to 6 Å on each side of the interface, and the same atoms of each slab alone, for up to three pairs of endings. The values are those of the pair with the highest work of separation less the cost of its two cuts, which is the potential's less what the bare slabs gain in DFT. Band edges are those of the unstrained bulk crystals in HSE06, plus any spin–orbit shift from r²SCAN in VASP, lined up by the atoms' potentials in each slab's middle, and followed to the interface along any field there.", "check_against_measurements": {"summary": "The barriers were compared with published measurements on 249 pairs, whatever face was measured and with a pair's two barriers related by its measured gap, and were 0.45 eV off for electrons and 0.53 for holes (root mean square), with the largest misses on wide gaps. Their differences between two substrates under one metal beat predicting none, though for electrons only narrowly without the gaps of over 5 eV, but those between two metals on one substrate didn't: they were 0.44 eV off against 0.38, though 70% of those measured at 0.2 eV or more had the right sign. The works were compared with those of 62 pairs, mostly from liquid drops on ceramics or glass and then raised by 28% (the median by which the solid metals' calculated surface energies exceed their liquids' measured surface tensions), and were 0.76 J/m² too high on average, most of all on nitrides, SiC and diamond, and their differences were worse than predicting none (1.04 against 0.54 J/m²). The dipole is unchecked. Where two metals' barriers were calculated to differ by 0.65 eV or more, the measured difference was typically a third of that, so a ranking of metals is the calculation's, and may not hold in real contacts. The 25 electron barriers that were calculated at 0.6 eV or less, with 1.5 eV or more for holes, were 0.5 eV too low on average. About a fifth of the library was added after this comparison: most of its magnets, ordered alloys and semimetals, every crystal of over 24 atoms, and those with Pr, Nd or a noble gas. Eleven electron barriers with those metals, seven of them Cr's, were then 0.77 eV off, or 0.43 without Cr on BN, which was 2.2 eV too low. Three more were stopped unfinished.", "properties": {"electron barrier": {"bar": "missed, with an error in a change of substrate of 0.63 eV, against a bar of 0.40 and 1.31 for predicting no change", "least_change_taken_as_resolved": "0.65 eV"}, "hole barrier": {"bar": "missed, with an error in a change of substrate of 0.80 eV, against a bar of 0.40 and 1.71 for predicting no change", "least_change_taken_as_resolved": "0.8 eV"}}, "failed": {"a barrier's change between two metals on one substrate": "an error of 0.44 eV, against a bar of 0.40 and 0.38 for predicting no change", "work of separation": "an error in a change of 1.04 J/m², against a bar of 0.45 and 0.54 for predicting no change"}}, "known_limit": "Against measurements of liquid metals on crystals with a gap, this method's works of separation did worse than predicting no change. They are those of ideal, clean faces, and can be many times the measured ones, above all on diamond, SiC and nitrides. Our DFT code often warns that a k-mesh, which is shifted off Γ, lacks the crystal's symmetry. For 107 bulk crystals with that warning, the HSE06 gaps were within 0.1 eV of VASP's. Its effect on the slabs is untested.", "warnings": ["Nothing tests how far the two crystals would react in time, or whether this interface could be grown. Other faces, endings or oxygen contents can give very different values."], "substrate": {"formula": "SrZnF4", "space_group": "I4_1/a", "lattice_lengths_A": [5.427, 5.427, 11.55], "face": "(101)", "cells_in_the_ending": 1, "outer_planes_before_relaxing": "F, Zn at 0.4 Å, F at 0.8 Å, F at 1.2 Å", "on_the_relaxed_bare_face": "each element's outermost atom lies at a depth of 0.0 Å for F, 0.8 Å for Zn and 1.4 Å for Sr", "hse06_gap_eV": 7.66, "r2scan_rvv10_gap_without_spin_orbit_coupling_eV": 5.89, "spin_orbit_coupling_included": true, "bare_ionisation_energy_eV": 9.94, "bare_electron_affinity_eV": 2.29}, "film": {"formula": "PdHg", "space_group": "P4/mmm", "lattice_lengths_A": [3.03, 3.03, 3.791], "face": "(101)", "cells_in_the_ending": 1, "outer_planes_before_relaxing": "PdHg, PdHg at 2.4 Å", "on_the_relaxed_bare_face": "each element's outermost atom lies at a depth of 0.0 Å for Hg and 0.3 Å for Pd", "note": "The lattice lengths are the unstrained crystal's, and the bare levels the strained film's.", "bare_work_function_eV": 4.68}, "fit": "7 cells of PdHg(101) on 3 of SrZnF₄(101), with [13-1] along [1-3-1], in 103.9 Å² and 214 atoms; the film is strained by +3.3% and −2.3% in the plane and −0.1% along its normal", "values": {"electron_barrier_eV": 3.01, "hole_barrier_eV": 4.65, "work_of_separation_J_per_m2": 0.64, "shortest_distance_across_A": 2.31, "interface_dipole_eV": -0.61}, "standard_errors": {}, "definitions": {"electron_barrier_eV": "The substrate's conduction edge less the Fermi level.", "hole_barrier_eV": "The Fermi level less the substrate's valence edge.", "work_of_separation_J_per_m2": "The energy to part the interface into two relaxed slabs, with the film still strained.", "shortest_distance_across_A": "The shortest distance between an atom of the substrate and one of the film.", "interface_dipole_eV": "How far joining raises the film's levels against the substrate's, from where a common vacuum level puts them."}, "search": ["the learned potential PET-MAD, with D3's dispersion, relaxed 32 placings, and has a work of separation of 0.68 J/m² for this one", "SrZnF₄ ends, before relaxing and in one cell of its face, in F, Zn at 0.4 Å, F at 0.8 Å, F at 1.2 Å", "PdHg ends, before relaxing and in one cell of its face, in PdHg, PdHg at 2.4 Å", "PdHg's (101) is (111) on the fcc-like axes that are often used for it"], "other_endings": [], "bonding": "shortest distance across 2.31 Å (Pd–F, the film's atom first); contacts within 1.17 times their covalent radii and 0.7 Å of both atoms' shortest: Pd–Zn 3.9 per nm² at 2.55–2.81 Å, Hg–Sr 1.9 per nm² at 3.70–3.74 Å", "structure": {"cell_A": [[8.14, 6.381, 0.0], [-8.14, 6.381, 0.0], [0.0, 0.0, 44.8]], "symbols": "F Zn F F Sr F F Sr F F Zn F F Zn F F Sr F F Sr F F Zn F F Zn F F Sr F F Sr F F Zn F F Zn F F Sr F F Sr F F Zn F F Zn F F Sr F F Sr F F Zn F F Zn F F Sr F F Sr F F Zn F F Zn F F Sr F F Sr F F Zn F F Zn F F Sr F F Sr F F Zn F F Zn F F Sr F F Sr F F Zn F F Zn F F Sr F F Sr F F Zn F F Zn F F Sr F F Sr F F Zn F F Zn F F Sr F F Sr F F Zn F Pd Hg Pd Hg Pd Hg Pd Hg Pd Hg Pd Hg Pd Hg Pd Hg Pd Hg Pd Hg Pd Hg Pd Hg Pd Hg Pd Hg Pd Hg Pd Hg Pd Hg Pd Hg Pd Hg Pd Hg Pd Hg Pd Hg Pd Hg Pd Hg Pd Hg Pd Hg Pd Hg Pd Hg Pd Hg Pd Hg Pd Hg Pd Hg Pd Hg Pd Hg Pd Hg", "substrate_atoms": 144, "positions_from_the_learned_potential_A": [[1.69, 7.1, 7.17], [2.65, 8.51, 7.94], [-4.15, 3.64, 7.93], [1.49, 10.04, 8.17], [-5.25, 5.72, 8.54], [-1.28, 7.59, 8.8], [1.52, 7.55, 9.81], [-0.05, 9.52, 9.9], [1.02, 11.76, 10.33], [-4.44, 4.76, 10.68], [2.8, 6.84, 11.1], [-1.39, 8.26, 11.53], [1.34, 9.48, 11.95], [-5.43, 4.38, 12.31], [1.8, 6.67, 12.74], [-6.34, 5.87, 13.12], [0.0, 8.15, 13.53], [-4.06, 3.86, 13.56], [1.35, 9.82, 14.74], [-0.0, 11.91, 14.76], [-1.8, 7.81, 15.18], [0.91, 7.01, 15.56], [2.71, 9.3, 15.99], [-4.06, 4.21, 16.39], [-6.79, 5.39, 16.82], [0.0, 6.69, 17.22], [1.8, 8.97, 17.65], [-0.91, 8.17, 18.03], [0.0, 10.45, 18.45], [-4.06, 6.17, 18.47], [-6.79, 5.75, 19.65], [2.71, 7.84, 19.67], [-4.52, 3.74, 20.09], [0.91, 9.32, 20.47], [-5.43, 5.24, 20.88], [1.42, 6.46, 21.3], [-1.34, 7.7, 21.75], [-0.03, 9.04, 22.11], [1.82, 11.3, 22.57], [-0.89, 10.48, 23.01], [-2.7, 6.4, 23.38], [1.38, 8.46, 23.29], [-1.42, 8.17, 24.65], [2.59, 10.14, 24.57], [-4.35, 5.91, 25.07], [-6.91, 5.6, 25.43], [-0.15, 7.22, 25.75], [1.06, 8.81, 26.03], [-3.74, 7.1, 7.17], [-2.77, 8.51, 7.94], [-1.44, 10.02, 7.93], [4.2, 3.66, 8.17], [5.6, 5.72, 8.54], [1.43, 1.21, 8.8], [-3.9, 7.55, 9.81], [2.67, 3.14, 9.9], [3.73, 5.38, 10.33], [-1.72, 11.14, 10.68], [-2.62, 6.84, 11.1], [1.32, 1.88, 11.53], [-4.09, 9.48, 11.95], [5.43, 4.38, 12.31], [-3.62, 6.67, 12.74], [4.52, 5.87, 13.12], [-5.43, 8.15, 13.53], [-1.35, 10.24, 13.56], [4.06, 3.44, 14.74], [2.71, 5.53, 14.76], [0.91, 1.43, 15.18], [-4.52, 7.01, 15.56], [-2.71, 9.3, 15.99], [-1.35, 10.59, 16.39], [4.06, 5.39, 16.82], [-5.43, 6.69, 17.22], [-3.62, 8.97, 17.65], [1.8, 1.79, 18.03], [2.71, 4.07, 18.45], [6.79, 6.17, 18.47], [4.06, 5.75, 19.65], [-2.71, 7.84, 19.67], [-1.8, 10.12, 20.09], [3.62, 2.94, 20.47], [5.44, 5.24, 20.87], [-3.99, 6.43, 21.29], [1.37, 1.31, 21.76], [2.67, 2.68, 22.1], [4.53, 4.93, 22.55], [1.81, 4.09, 23.05], [0.0, 0.03, 23.4], [-4.02, 8.48, 23.22], [1.26, 1.79, 24.72], [-2.83, 10.13, 24.54], [6.49, 5.89, 25.1], [3.93, 5.52, 25.45], [-5.61, 7.19, 25.8], [-4.33, 8.72, 25.93], [7.11, 7.1, 7.17], [-0.06, 2.12, 7.94], [1.28, 3.64, 7.93], [-1.22, 3.66, 8.17], [0.18, 5.72, 8.54], [4.15, 7.59, 8.8], [-1.19, 1.17, 9.81], [-2.76, 3.14, 9.9], [-1.69, 5.38, 10.33], [0.99, 4.76, 10.68], [0.09, 0.46, 11.1], [4.04, 8.26, 11.53], [-1.38, 3.1, 11.95], [0.0, 4.38, 12.31], [7.23, 6.67, 12.74], [-0.91, 5.87, 13.12], [5.43, 8.15, 13.53], [1.37, 3.86, 13.56], [-1.37, 3.44, 14.74], [-2.71, 5.53, 14.76], [3.62, 7.81, 15.18], [6.34, 7.01, 15.56], [-0.0, 2.92, 15.99], [1.37, 4.21, 16.39], [-1.37, 5.39, 16.82], [5.43, 6.69, 17.22], [-0.91, 2.59, 17.65], [4.52, 8.17, 18.03], [-2.71, 4.07, 18.45], [1.37, 6.17, 18.47], [-1.37, 5.75, 19.65], [-0.0, 1.46, 19.67], [0.91, 3.74, 20.09], [-1.8, 2.94, 20.47], [0.0, 5.24, 20.88], [6.84, 6.47, 21.3], [4.06, 7.73, 21.78], [-2.74, 2.67, 22.1], [-0.89, 4.94, 22.57], [-3.59, 4.07, 23.07], [2.73, 6.39, 23.39], [-1.28, 2.11, 23.22], [3.93, 8.11, 24.81], [-0.15, 3.76, 24.58], [1.1, 5.9, 25.09], [-1.46, 5.62, 25.46], [5.19, 7.1, 25.89], [-1.65, 2.27, 25.96], [-0.31, 0.95, 37.38], [1.4, 11.44, 37.63], [-6.59, 6.63, 35.14], [6.75, 6.18, 35.12], [-1.29, 1.37, 32.79], [0.46, 11.85, 32.79], [0.51, 0.67, 30.45], [5.79, 6.59, 30.43], [-2.28, 1.82, 28.18], [-0.44, 12.24, 27.92], [-3.8, 5.51, 37.38], [-2.09, 3.24, 37.63], [-1.94, 4.8, 35.14], [-4.88, 4.35, 35.12], [-4.78, 5.93, 32.79], [-3.03, 3.65, 32.79], [-2.97, 5.23, 30.46], [-5.85, 4.75, 30.47], [-5.75, 6.34, 28.21], [-3.97, 4.09, 27.98], [-1.47, 10.98, 37.38], [0.23, 8.71, 37.63], [0.38, 10.27, 35.14], [-2.56, 9.82, 35.12], [5.69, 5.02, 32.79], [-0.71, 9.12, 32.79], [-0.63, 10.71, 30.45], [4.62, 3.87, 30.44], [4.74, 5.45, 28.12], [-1.62, 9.54, 28.02], [3.18, 9.16, 37.38], [4.89, 6.89, 37.63], [5.04, 8.45, 35.14], [2.1, 8.0, 35.12], [2.2, 9.57, 32.79], [3.95, 7.29, 32.79], [4.04, 8.87, 30.45], [1.15, 8.42, 30.48], [1.26, 9.96, 28.18], [3.04, 7.69, 28.01], [-2.64, 8.24, 37.38], [-0.93, 5.97, 37.63], [-0.78, 7.54, 35.14], [-3.72, 7.09, 35.12], [-3.61, 8.66, 32.79], [-1.87, 6.38, 32.79], [-1.81, 7.97, 30.47], [-4.67, 7.51, 30.46], [-4.6, 9.1, 28.17], [-2.78, 6.77, 27.98], [2.01, 6.42, 37.38], [3.72, 4.15, 37.63], [3.87, 5.71, 35.14], [0.93, 5.26, 35.12], [1.04, 6.84, 32.79], [2.78, 4.56, 32.79], [2.84, 6.14, 30.44], [-0.02, 5.66, 30.49], [0.01, 7.24, 28.28], [1.82, 5.0, 27.93], [0.85, 3.69, 37.38], [-5.58, 7.8, 37.63], [2.71, 2.98, 35.14], [-0.23, 2.53, 35.12], [-0.12, 4.1, 32.79], [1.62, 1.83, 32.79], [1.72, 3.41, 30.44], [-1.18, 2.95, 30.46], [-1.06, 4.53, 28.2], [0.73, 2.22, 28.01]], "relaxed_positions_A": [[1.69, 7.1, 7.17], [2.65, 8.51, 7.94], [-4.15, 3.64, 7.93], [1.49, 10.04, 8.17], [-5.25, 5.72, 8.54], [-1.28, 7.59, 8.8], [1.52, 7.55, 9.81], [-0.05, 9.52, 9.9], [1.02, 11.76, 10.33], [-4.44, 4.76, 10.68], [2.8, 6.84, 11.1], [-1.39, 8.26, 11.53], [1.34, 9.48, 11.95], [-5.43, 4.38, 12.31], [1.8, 6.67, 12.74], [-6.34, 5.87, 13.12], [0.0, 8.15, 13.53], [-4.06, 3.86, 13.56], [1.35, 9.82, 14.74], [0.0, 11.91, 14.76], [-1.8, 7.81, 15.18], [0.91, 7.01, 15.56], [2.71, 9.3, 15.99], [-4.06, 4.21, 16.39], [-6.79, 5.39, 16.82], [0.0, 6.69, 17.22], [1.8, 8.97, 17.65], [-0.91, 8.17, 18.03], [0.0, 10.45, 18.45], [-4.06, 6.17, 18.47], [-6.79, 5.75, 19.65], [2.71, 7.84, 19.67], [-4.52, 3.74, 20.09], [0.91, 9.32, 20.47], [-5.44, 5.23, 20.9], [1.41, 6.46, 21.29], [-1.33, 7.68, 21.73], [-0.03, 9.04, 22.11], [1.79, 11.29, 22.56], [-0.92, 10.49, 22.97], [-2.71, 6.4, 23.37], [1.4, 8.47, 23.26], [-1.41, 8.17, 24.58], [2.58, 10.14, 24.59], [-4.38, 5.93, 25.03], [-6.93, 5.63, 25.42], [-0.18, 7.23, 25.74], [1.04, 8.78, 25.99], [-3.74, 7.1, 7.17], [-2.77, 8.51, 7.94], [-1.44, 10.02, 7.93], [4.2, 3.66, 8.17], [5.6, 5.72, 8.54], [1.43, 1.21, 8.8], [-3.9, 7.55, 9.81], [2.67, 3.14, 9.9], [3.73, 5.38, 10.33], [-1.72, 11.14, 10.68], [-2.62, 6.84, 11.1], [1.32, 1.88, 11.53], [-4.09, 9.48, 11.95], [5.43, 4.38, 12.31], [-3.62, 6.67, 12.74], [4.52, 5.87, 13.12], [-5.43, 8.15, 13.53], [-1.35, 10.24, 13.56], [4.06, 3.44, 14.74], [2.71, 5.53, 14.76], [0.91, 1.43, 15.18], [-4.52, 7.01, 15.56], [-2.71, 9.3, 15.99], [-1.35, 10.59, 16.39], [4.06, 5.39, 16.82], [-5.43, 6.69, 17.22], [-3.62, 8.97, 17.65], [1.8, 1.79, 18.03], [2.71, 4.07, 18.45], [6.79, 6.17, 18.47], [4.06, 5.75, 19.65], [-2.71, 7.84, 19.67], [-1.8, 10.12, 20.09], [3.62, 2.94, 20.47], [5.43, 5.23, 20.89], [-4.0, 6.43, 21.27], [1.38, 1.3, 21.73], [2.67, 2.67, 22.1], [4.5, 4.91, 22.55], [1.78, 4.1, 23.0], [-0.0, 0.03, 23.38], [-4.01, 8.48, 23.21], [1.29, 1.81, 24.62], [-2.83, 10.13, 24.55], [6.45, 5.91, 25.03], [3.91, 5.53, 25.45], [-5.64, 7.21, 25.78], [-4.35, 8.72, 25.92], [7.11, 7.1, 7.17], [-0.06, 2.12, 7.94], [1.28, 3.64, 7.93], [-1.22, 3.66, 8.17], [0.18, 5.72, 8.54], [4.15, 7.59, 8.8], [-1.19, 1.17, 9.81], [-2.76, 3.14, 9.9], [-1.69, 5.38, 10.33], [0.99, 4.76, 10.68], [0.09, 0.46, 11.1], [4.04, 8.26, 11.53], [-1.38, 3.1, 11.95], [0.0, 4.38, 12.31], [7.23, 6.67, 12.74], [-0.91, 5.87, 13.12], [5.43, 8.15, 13.53], [1.37, 3.86, 13.56], [-1.37, 3.44, 14.74], [-2.71, 5.53, 14.76], [3.62, 7.81, 15.18], [6.34, 7.01, 15.56], [0.0, 2.92, 15.99], [1.37, 4.21, 16.39], [-1.37, 5.39, 16.82], [5.43, 6.69, 17.22], [-0.91, 2.59, 17.65], [4.52, 8.17, 18.03], [-2.71, 4.07, 18.45], [1.37, 6.17, 18.47], [-1.37, 5.75, 19.65], [0.0, 1.46, 19.67], [0.91, 3.74, 20.09], [-1.8, 2.94, 20.47], [-0.0, 5.23, 20.9], [6.83, 6.47, 21.28], [4.08, 7.71, 21.75], [-2.74, 2.67, 22.1], [-0.92, 4.91, 22.56], [-3.62, 4.08, 23.04], [2.73, 6.4, 23.38], [-1.28, 2.12, 23.21], [3.95, 8.12, 24.74], [-0.15, 3.76, 24.58], [1.06, 5.92, 25.04], [-1.48, 5.63, 25.45], [5.18, 7.11, 25.89], [-1.63, 2.26, 25.94], [-0.23, 0.92, 37.34], [1.48, 11.42, 37.59], [-6.51, 6.6, 35.1], [6.83, 6.15, 35.08], [-1.21, 1.34, 32.75], [0.54, 11.82, 32.75], [0.57, 0.65, 30.41], [5.85, 6.57, 30.4], [-2.3, 1.83, 28.18], [-0.46, 12.25, 27.9], [-3.72, 5.48, 37.34], [-2.01, 3.21, 37.59], [-1.86, 4.77, 35.1], [-4.8, 4.33, 35.08], [-4.7, 5.9, 32.75], [-2.95, 3.62, 32.75], [-2.9, 5.21, 30.42], [-5.78, 4.74, 30.45], [-5.75, 6.35, 28.21], [-3.98, 4.09, 27.97], [-1.4, 10.95, 37.34], [0.31, 8.68, 37.59], [0.46, 10.24, 35.1], [-2.48, 9.79, 35.08], [5.77, 4.99, 32.75], [-0.63, 9.09, 32.75], [-0.57, 10.69, 30.41], [4.68, 3.85, 30.41], [4.75, 5.45, 28.11], [-1.62, 9.53, 27.98], [3.26, 9.13, 37.34], [4.96, 6.86, 37.59], [5.12, 8.42, 35.1], [2.18, 7.97, 35.08], [2.28, 9.55, 32.75], [4.02, 7.27, 32.75], [4.09, 8.86, 30.42], [1.22, 8.39, 30.45], [1.25, 9.99, 28.2], [3.02, 7.7, 27.97], [-2.56, 8.22, 37.34], [-0.85, 5.95, 37.59], [-0.7, 7.51, 35.1], [-3.64, 7.06, 35.08], [-3.53, 8.63, 32.75], [-1.79, 6.36, 32.75], [-1.75, 7.96, 30.44], [-4.6, 7.49, 30.43], [-4.62, 9.12, 28.18], [-2.79, 6.78, 27.94], [2.09, 6.39, 37.34], [3.8, 4.12, 37.59], [3.95, 5.69, 35.1], [1.01, 5.24, 35.08], [1.12, 6.81, 32.75], [2.86, 4.53, 32.75], [2.91, 6.12, 30.4], [0.04, 5.64, 30.47], [0.0, 7.23, 28.28], [1.83, 5.01, 27.92], [0.93, 3.66, 37.34], [-5.5, 7.77, 37.59], [2.79, 2.95, 35.1], [-0.15, 2.5, 35.08], [-0.05, 4.08, 32.75], [1.7, 1.8, 32.75], [1.77, 3.39, 30.41], [-1.11, 2.92, 30.43], [-1.07, 4.53, 28.2], [0.71, 2.23, 27.96]], "largest_force_eV_per_A": 0.025}, "run_times": ["structure search with the learned potential PET-MAD and D3 (214 atoms): 572 s on 16 vCPUs (AMD EPYC).", "r²SCAN+rVV10 potentials and edges of a bulk crystal in our DFT code (12 atoms): 11 s on 16 vCPUs (Intel Xeon).", "HSE06 band edges of a bulk crystal in our DFT code (12 atoms): 19 s on 16 vCPUs (AMD EPYC).", "r²SCAN+rVV10 relaxation of a slab in our DFT code, 3 runs (70 to 214 atoms): 61 to 1,262 s each on 16 vCPUs (AMD EPYC, Intel Xeon).", "r²SCAN+rVV10 single point of a slab in our DFT code (214 atoms): 824 s on 60 vCPUs (Intel Xeon).", "r²SCAN+rVV10 single point of a slab in our DFT code, 2 runs (70 to 144 atoms): 130 to 326 s each on 16 vCPUs (AMD EPYC)."]}